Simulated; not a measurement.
{"material": "I4/mcm CsN₃(100) on Fm-3m BaSe(100)", "family": "junctions of semiconductors and insulators", "design": {"substrate": "BaSe", "film": "CsN3", "fit": 1}, "method": "One abrupt interface between two stoichiometric slabs in vacuum, at 0 K, with the film strained to the substrate. Indices are on the axes of each space group's standard setting. Each crystal was relaxed beforehand in r²SCAN+rVV10 in VASP. The learned potential PET-MAD ranked its faces and endings, and with D3 chose the arrangement, and but for magnetic metals and some other magnets set the film's thinning and inner displacements and each slab's far face, which DFT holds as they are. r²SCAN+rVV10 in our DFT code (PAW, 480 eV, dipole correction) relaxed up to 6 Å on each side of the interface, and the same atoms of each slab alone, for up to three pairs of endings. The values are those of the pair with the highest work of separation less the cost of its two cuts, which is the potential's less what the bare slabs gain in DFT. Band edges are those of the unstrained bulk crystals in HSE06, plus any spin–orbit shift from r²SCAN in VASP, lined up by the atoms' potentials in each slab's middle, and followed to the interface along any field there.", "check_against_measurements": {"summary": "The valence offsets were compared with published measurements on 103 pairs, whatever face was measured, and the conduction offsets on 40, many of them derived from measured gaps. They were 0.91 and 0.93 eV off (root mean square). Half of the valence offsets were within 0.38 eV, but 19 missed by over 1 eV, and the worst by 3.9 eV. Sorted afterwards, those with a face that is said to be made neutral by a partly filled plane, or with a warning of a field, did no better than predicting no change, and those with a gap of over 6 eV were about 1.2 eV off. The work and the dipole are unchecked. About a fifth of the library was added after this comparison: most of its magnets, ordered alloys and semimetals, every crystal of over 24 atoms, and those with Pr, Nd or a noble gas.", "properties": {"valence offset": {"bar": "missed, with a mean error in a change of 0.92 eV, against a bar of 0.35 and 1.76 for predicting no change", "least_change_taken_as_resolved": "0.95 eV"}, "conduction offset": {"bar": "missed, with a mean error in a change of 0.70 eV, against a bar of 0.35 and 1.42 for predicting no change", "least_change_taken_as_resolved": "0.95 eV"}}}, "known_limit": "Our DFT code often warns that a k-mesh, which is shifted off Γ, lacks the crystal's symmetry. For 107 bulk crystals with that warning, the HSE06 gaps were within 0.1 eV of VASP's. Its effect on the slabs is untested.", "warnings": ["Nothing tests how far the two crystals would react in time, or whether this interface could be grown. Other faces, endings or oxygen contents can give very different values."], "caution": "Some of these results are doubtful; see the notes after them.", "substrate": {"formula": "BaSe", "space_group": "Fm-3m", "lattice_lengths_A": [6.609, 6.609, 6.609], "face": "(100)", "cells_in_the_ending": 1, "outer_planes_before_relaxing": "BaSe, BaSe at 3.3 Å", "on_the_relaxed_bare_face": "each element's outermost atom lies at a depth of 0.0 Å for Se and 0.0 Å for Ba", "hse06_gap_eV": 2.67, "r2scan_rvv10_gap_without_spin_orbit_coupling_eV": 2.31, "spin_orbit_coupling_included": true, "bare_ionisation_energy_eV": 4.77, "bare_electron_affinity_eV": 2.1}, "film": {"formula": "CsN3", "space_group": "I4/mcm", "lattice_lengths_A": [6.496, 6.496, 7.977], "face": "(100)", "cells_in_the_ending": 1, "outer_planes_before_relaxing": "N₂, Cs₂N₂ at 0.8 Å, N₂ at 1.7 Å", "on_the_relaxed_bare_face": "each element's outermost atom lies at a depth of 0.0 Å for N and 0.7 Å for Cs", "note": "The lattice lengths are the unstrained crystal's, and the bare levels the strained film's.", "hse06_gap_eV": 5.4, "r2scan_rvv10_gap_without_spin_orbit_coupling_eV": 4.51, "spin_orbit_coupling_included": true, "bare_ionisation_energy_eV": 5.83, "bare_electron_affinity_eV": 0.43}, "fit": "3 cells of CsN₃(100) on 7 of BaSe(100), with [01-1] along [01-3], in 152.9 Å² and 228 atoms; the film is strained by +1.6% and −3.2% in the plane and +2.1% along its normal", "values": {"valence_offset_eV": -1.82, "conduction_offset_eV": 0.91, "work_of_separation_J_per_m2": 0.37, "shortest_distance_across_A": 2.76, "interface_dipole_eV": -0.76, "alignment": "straddling (type I), with the lower conduction edge in BaSe and the higher valence edge in BaSe"}, "standard_errors": {}, "definitions": {"valence_offset_eV": "The film's valence edge less the substrate's.", "conduction_offset_eV": "The film's conduction edge less the substrate's.", "work_of_separation_J_per_m2": "The energy to part the interface into two relaxed slabs, with the film still strained.", "shortest_distance_across_A": "The shortest distance between an atom of the substrate and one of the film.", "interface_dipole_eV": "How far joining raises the film's levels against the substrate's, from where a common vacuum level puts them."}, "search": ["the learned potential PET-MAD, with D3's dispersion, relaxed 32 placings, and has a work of separation of 0.42 J/m² for this one", "BaSe ends, before relaxing and in one cell of its face, in BaSe, BaSe at 3.3 Å", "CsN₃ ends, before relaxing and in one cell of its face, in N₂, Cs₂N₂ at 0.8 Å, N₂ at 1.7 Å"], "other_endings": [], "bonding": "shortest distance across 2.76 Å (N–Ba, the film's atom first); contacts within 1.17 times their covalent radii and 0.7 Å of both atoms' shortest: N–Ba 4.6 per nm² at 2.76–3.07 Å, Cs–Se 3.9 per nm² at 3.59–3.93 Å", "structure": {"cell_A": [[4.673, 9.347, 0.0], [-14.02, 4.673, 0.0], [0.0, 0.0, 50.4]], "symbols": "Ba Se Ba Se Ba Se Ba Se Ba Se Ba Se Ba Se Ba Se Ba Se Ba Se Ba Se Ba Se Ba Se Ba Se Ba Se Ba Se Ba Se Ba Se Ba Se Ba Se Ba Se Ba Se Ba Se Ba Se Ba Se Ba Se Ba Se Ba Se Ba Se Ba Se Ba Se Ba Se Ba Se Ba Se Ba Se Ba Se Ba Se Ba Se Ba Se Ba Se Ba Se Ba Se N N Cs Cs N N N N N N Cs Cs N N N N N N Cs Cs N N N N N N Cs Cs N N N N N N Cs Cs N N N N N N Cs Cs N N N N N N Cs Cs N N N N N N Cs Cs N N N N N N Cs Cs N N N N N N Cs Cs N N N N N N Cs Cs N N N N N N Cs Cs N N N N N N Cs Cs N N N N N N Cs Cs N N N N N N Cs Cs N N N N N N Cs Cs N N N N N N Cs Cs N N N N N N Cs Cs N N N N", "substrate_atoms": 84, "positions_from_the_learned_potential_A": [[-7.01, 7.01, 6.56], [-9.35, 4.68, 6.54], [-9.34, 4.68, 9.79], [-7.01, 7.02, 9.8], [-7.01, 7.01, 13.11], [-9.35, 4.67, 13.11], [-9.35, 4.67, 16.42], [-7.01, 7.01, 16.42], [-7.0, 7.0, 19.75], [-9.35, 4.67, 19.73], [-9.31, 4.68, 23.08], [-6.95, 6.99, 23.0], [-7.01, 11.69, 6.56], [-9.35, 9.35, 6.54], [-9.34, 9.35, 9.79], [-7.01, 11.69, 9.8], [-7.01, 11.68, 13.11], [-9.35, 9.35, 13.11], [-9.35, 9.35, 16.42], [-7.01, 11.68, 16.42], [-7.01, 11.66, 19.78], [-9.36, 9.31, 19.71], [-9.39, 9.3, 23.02], [-7.0, 11.66, 23.06], [-2.33, 7.01, 6.56], [-4.67, 4.68, 6.54], [-4.67, 4.68, 9.79], [-2.34, 7.02, 9.8], [-2.34, 7.01, 13.11], [-4.67, 4.67, 13.11], [-4.67, 4.67, 16.42], [-2.34, 7.01, 16.42], [-2.32, 7.03, 19.74], [-4.66, 4.68, 19.7], [-4.56, 4.68, 22.98], [-2.29, 7.09, 22.96], [-7.01, 2.34, 6.56], [-4.67, 9.35, 6.54], [-4.67, 9.35, 9.79], [-7.01, 2.34, 9.8], [-2.34, 11.68, 13.11], [-4.67, 9.35, 13.11], [-4.67, 9.35, 16.42], [-2.34, 11.68, 16.42], [-6.99, 2.34, 19.77], [-4.67, 9.36, 19.69], [-4.63, 9.35, 23.02], [-6.92, 2.36, 23.04], [-11.68, 7.01, 6.56], [0.0, 0.01, 6.54], [-14.02, 4.68, 9.79], [-11.68, 7.02, 9.8], [-11.68, 7.01, 13.11], [0.0, 0.0, 13.11], [0.0, 0.0, 16.42], [-11.68, 7.01, 16.42], [-11.71, 6.96, 19.81], [-9.35, 13.97, 19.73], [4.55, 9.2, 23.09], [-11.8, 6.91, 23.15], [2.34, 7.01, 6.56], [0.0, 4.68, 6.54], [0.0, 4.68, 9.79], [2.34, 7.02, 9.8], [2.34, 7.01, 13.11], [0.0, 4.67, 13.11], [0.0, 4.67, 16.42], [2.34, 7.01, 16.42], [2.32, 6.98, 19.74], [-0.01, 4.65, 19.66], [-0.11, 4.62, 22.92], [2.21, 6.88, 22.99], [-2.33, 2.34, 6.56], [0.0, 9.35, 6.54], [0.0, 9.35, 9.79], [-2.34, 2.34, 9.8], [-2.34, 2.34, 13.11], [0.0, 9.35, 13.11], [0.0, 9.35, 16.42], [-2.34, 2.34, 16.42], [-2.33, 2.3, 19.67], [0.01, 9.34, 19.69], [0.12, 9.39, 23.03], [-2.31, 2.32, 22.79], [-1.21, 9.55, 43.85], [-6.56, 12.61, 43.86], [-9.3, 5.59, 43.18], [-3.9, 11.02, 43.22], [-0.36, 9.85, 43.11], [-5.83, 4.44, 43.13], [-5.72, 8.59, 42.36], [-6.67, 4.06, 42.38], [-9.7, 3.38, 40.8], [-2.71, 9.33, 40.8], [-5.43, 2.45, 39.93], [-6.2, 6.33, 40.05], [-9.11, 3.59, 39.81], [-3.29, 9.09, 39.8], [-8.54, 3.8, 38.8], [-3.85, 8.86, 38.8], [-0.74, 9.65, 37.68], [-6.99, 12.37, 37.67], [-9.29, 5.56, 36.52], [-3.84, 11.01, 36.64], [-0.35, 9.84, 36.59], [-5.81, 4.39, 36.58], [-6.2, 8.47, 35.49], [-6.19, 4.19, 35.48], [-9.3, 3.42, 34.37], [-3.1, 9.26, 34.35], [-5.4, 2.44, 33.2], [-6.18, 6.34, 33.32], [-8.92, 3.61, 33.27], [-3.48, 9.06, 33.26], [-8.54, 3.8, 32.17], [-3.85, 8.86, 32.16], [-0.74, 9.65, 31.05], [-6.99, 12.37, 31.04], [-9.36, 5.53, 29.87], [-3.77, 11.01, 29.96], [-0.31, 9.88, 29.98], [-5.98, 4.47, 30.01], [-5.82, 8.64, 29.07], [-6.53, 4.35, 28.97], [-4.91, 12.54, 27.5], [-2.88, 9.1, 27.39], [-7.17, 10.58, 26.73], [-6.24, 6.51, 26.59], [-9.21, 3.94, 26.68], [-3.74, 9.12, 26.58], [-8.85, 4.7, 25.86], [-4.61, 9.13, 25.8], [-7.45, 7.99, 43.85], [1.23, 6.38, 43.86], [3.16, 8.7, 43.18], [-10.13, 9.47, 43.22], [-6.59, 8.29, 43.11], [-7.38, 12.23, 43.13], [-11.95, 7.03, 42.36], [-8.22, 11.85, 42.38], [2.76, 6.49, 40.8], [-8.94, 7.77, 40.8], [-6.99, 10.23, 39.93], [-12.43, 4.78, 40.05], [3.35, 6.7, 39.81], [-9.52, 7.54, 39.8], [-10.1, 11.59, 38.8], [-10.08, 7.31, 38.8], [-6.97, 8.09, 37.68], [0.8, 6.14, 37.67], [3.17, 8.67, 36.52], [-10.07, 9.45, 36.64], [-6.58, 8.28, 36.59], [-7.37, 12.18, 36.58], [-12.43, 6.92, 35.49], [-7.75, 11.98, 35.48], [3.16, 6.53, 34.37], [-9.33, 7.7, 34.35], [-6.96, 10.23, 33.2], [-12.41, 4.78, 33.32], [-10.48, 11.4, 33.27], [-9.71, 7.5, 33.26], [-10.1, 11.59, 32.17], [-10.08, 7.31, 32.16], [-6.97, 8.09, 31.05], [0.8, 6.14, 31.04], [2.87, 8.6, 29.79], [-9.99, 9.52, 29.99], [-6.4, 8.36, 30.06], [-7.61, 12.36, 30.05], [-12.05, 7.17, 29.1], [-8.26, 12.34, 29.06], [2.79, 6.89, 27.09], [-8.9, 7.72, 27.66], [1.4, 4.2, 26.62], [-12.27, 5.13, 26.76], [3.58, 7.41, 26.39], [-9.27, 8.21, 26.67], [-9.64, 12.61, 25.71], [-9.61, 8.77, 25.69], [0.34, 1.76, 43.85], [-5.0, 4.82, 43.86], [-3.07, 7.14, 43.18], [-2.34, 3.23, 43.22], [-12.82, 6.73, 43.11], [0.4, 6.0, 43.13], [0.51, 10.15, 42.36], [-0.44, 5.62, 42.38], [-3.47, 4.93, 40.8], [-1.15, 1.54, 40.8], [0.8, 4.0, 39.93], [0.03, 7.89, 40.05], [-2.88, 5.15, 39.81], [-1.73, 1.31, 39.8], [-2.31, 5.36, 38.8], [-2.29, 1.08, 38.8], [0.82, 1.86, 37.68], [-5.43, 4.58, 37.67], [-3.06, 7.11, 36.52], [-2.28, 3.22, 36.64], [-12.81, 6.73, 36.59], [0.42, 5.94, 36.58], [0.03, 10.03, 35.49], [0.04, 5.75, 35.48], [-3.07, 4.97, 34.37], [-1.54, 1.47, 34.35], [0.83, 4.0, 33.2], [0.06, 7.9, 33.32], [-2.69, 5.17, 33.27], [-1.92, 1.27, 33.26], [-2.31, 5.36, 32.17], [-2.29, 1.08, 32.16], [0.82, 1.86, 31.05], [-5.43, 4.58, 31.04], [-3.1, 7.11, 29.89], [-2.42, 3.14, 29.74], [-12.63, 6.85, 30.07], [0.23, 5.83, 30.06], [0.15, 10.1, 28.92], [-0.36, 5.53, 29.08], [-3.69, 4.63, 25.86], [-1.64, 1.37, 27.0], [-5.95, 2.41, 26.6], [-0.34, 7.54, 26.63], [-2.52, 4.68, 25.68], [-2.54, 0.99, 26.35], [-1.37, 4.71, 25.5], [1.21, 9.96, 25.71]], "relaxed_positions_A": [[-7.01, 7.01, 6.56], [-9.35, 4.68, 6.54], [-9.34, 4.68, 9.79], [-7.01, 7.02, 9.8], [-7.01, 7.01, 13.11], [-9.35, 4.67, 13.11], [-9.35, 4.67, 16.42], [-7.01, 7.01, 16.42], [-7.0, 7.02, 19.73], [-9.35, 4.68, 19.75], [-9.3, 4.69, 23.05], [-6.95, 7.03, 23.02], [-7.01, 11.69, 6.56], [-9.35, 9.35, 6.54], [-9.34, 9.35, 9.79], [-7.01, 11.69, 9.8], [-7.01, 11.68, 13.11], [-9.35, 9.35, 13.11], [-9.35, 9.35, 16.42], [-7.01, 11.68, 16.42], [-7.01, 11.68, 19.77], [-9.37, 9.32, 19.73], [-9.4, 9.31, 23.0], [-6.99, 11.69, 23.12], [-2.33, 7.01, 6.56], [-4.67, 4.68, 6.54], [-4.67, 4.68, 9.79], [-2.34, 7.02, 9.8], [-2.34, 7.01, 13.11], [-4.67, 4.67, 13.11], [-4.67, 4.67, 16.42], [-2.34, 7.01, 16.42], [-2.33, 7.03, 19.73], [-4.66, 4.69, 19.71], [-4.57, 4.7, 22.95], [-2.28, 7.1, 23.03], [-7.01, 2.34, 6.56], [-4.67, 9.35, 6.54], [-4.67, 9.35, 9.79], [-7.01, 2.34, 9.8], [-2.34, 11.68, 13.11], [-4.67, 9.35, 13.11], [-4.67, 9.35, 16.42], [-2.34, 11.68, 16.42], [-7.0, 2.35, 19.73], [-4.67, 9.36, 19.71], [-4.61, 9.38, 22.99], [-6.93, 2.37, 23.04], [-11.68, 7.01, 6.56], [0.0, 0.01, 6.54], [-14.02, 4.68, 9.79], [-11.68, 7.02, 9.8], [-11.68, 7.01, 13.11], [0.0, 0.0, 13.11], [0.0, 0.0, 16.42], [-11.68, 7.01, 16.42], [-11.72, 6.97, 19.79], [-9.36, 13.97, 19.77], [4.52, 9.21, 23.1], [-11.81, 6.92, 23.23], [2.34, 7.01, 6.56], [0.0, 4.68, 6.54], [0.0, 4.68, 9.79], [2.34, 7.02, 9.8], [2.34, 7.01, 13.11], [0.0, 4.67, 13.11], [0.0, 4.67, 16.42], [2.34, 7.01, 16.42], [2.32, 6.98, 19.73], [-0.01, 4.65, 19.68], [-0.14, 4.62, 22.91], [2.19, 6.86, 23.03], [-2.33, 2.34, 6.56], [0.0, 9.35, 6.54], [0.0, 9.35, 9.79], [-2.34, 2.34, 9.8], [-2.34, 2.34, 13.11], [0.0, 9.35, 13.11], [0.0, 9.35, 16.42], [-2.34, 2.34, 16.42], [-2.34, 2.31, 19.66], [0.0, 9.34, 19.71], [0.11, 9.4, 22.97], [-2.33, 2.33, 22.83], [-1.21, 9.53, 43.79], [-6.56, 12.59, 43.8], [-9.3, 5.57, 43.12], [-3.9, 11.01, 43.16], [-0.36, 9.83, 43.05], [-5.82, 4.43, 43.07], [-5.72, 8.57, 42.3], [-6.66, 4.05, 42.32], [-9.7, 3.36, 40.74], [-2.71, 9.31, 40.74], [-5.43, 2.43, 39.87], [-6.2, 6.32, 39.99], [-9.11, 3.57, 39.74], [-3.29, 9.08, 39.74], [-8.54, 3.78, 38.74], [-3.85, 8.85, 38.73], [-0.73, 9.63, 37.62], [-6.99, 12.36, 37.61], [-9.29, 5.54, 36.46], [-3.84, 11.0, 36.58], [-0.35, 9.83, 36.52], [-5.81, 4.37, 36.52], [-6.2, 8.46, 35.42], [-6.19, 4.18, 35.42], [-9.3, 3.4, 34.3], [-3.1, 9.24, 34.29], [-5.4, 2.42, 33.14], [-6.17, 6.32, 33.26], [-8.92, 3.6, 33.21], [-3.47, 9.04, 33.2], [-8.54, 3.78, 32.11], [-3.85, 8.85, 32.1], [-0.73, 9.63, 30.99], [-6.99, 12.36, 30.98], [-9.45, 5.47, 29.79], [-3.66, 10.99, 29.88], [-0.29, 10.01, 29.97], [-5.99, 4.48, 29.94], [-5.88, 8.76, 29.01], [-6.55, 4.39, 28.91], [-4.91, 12.56, 27.52], [-2.84, 9.09, 27.46], [-7.17, 10.61, 26.62], [-6.23, 6.56, 26.5], [-9.17, 3.93, 26.69], [-3.69, 9.15, 26.64], [-8.77, 4.67, 25.86], [-4.54, 9.22, 25.83], [-7.44, 7.98, 43.79], [1.23, 6.36, 43.8], [3.16, 8.69, 43.12], [-10.13, 9.45, 43.16], [-6.59, 8.27, 43.05], [-7.38, 12.22, 43.07], [-11.95, 7.02, 42.3], [-8.22, 11.84, 42.32], [2.76, 6.48, 40.74], [-8.94, 7.76, 40.74], [-6.98, 10.22, 39.87], [-12.43, 4.76, 39.99], [3.35, 6.69, 39.74], [-9.52, 7.52, 39.74], [-10.1, 11.57, 38.74], [-10.08, 7.29, 38.73], [-6.97, 8.07, 37.62], [0.8, 6.13, 37.61], [3.17, 8.66, 36.46], [-10.07, 9.44, 36.58], [-6.58, 8.27, 36.52], [-7.37, 12.16, 36.52], [-12.43, 6.9, 35.42], [-7.75, 11.96, 35.42], [3.16, 6.52, 34.3], [-9.33, 7.68, 34.29], [-6.96, 10.21, 33.14], [-12.41, 4.76, 33.26], [-10.48, 11.39, 33.21], [-9.71, 7.49, 33.2], [-10.1, 11.57, 32.11], [-10.08, 7.29, 32.1], [-6.97, 8.07, 30.99], [0.8, 6.13, 30.98], [2.79, 8.62, 29.68], [-9.97, 9.56, 29.87], [-6.43, 8.42, 30.0], [-7.63, 12.37, 29.99], [-12.11, 7.24, 29.03], [-8.28, 12.39, 29.0], [2.84, 6.81, 27.16], [-8.94, 7.61, 27.69], [1.5, 4.2, 26.45], [-12.2, 5.14, 26.63], [3.6, 7.36, 26.44], [-9.23, 8.16, 26.69], [-9.65, 12.57, 25.74], [-9.49, 8.74, 25.7], [0.34, 1.74, 43.79], [-5.0, 4.8, 43.8], [-3.07, 7.13, 43.12], [-2.34, 3.22, 43.16], [-12.82, 6.72, 43.05], [0.41, 5.98, 43.07], [0.51, 10.13, 42.3], [-0.43, 5.61, 42.32], [-3.47, 4.92, 40.74], [-1.15, 1.52, 40.74], [0.81, 3.99, 39.87], [0.03, 7.88, 39.99], [-2.88, 5.13, 39.74], [-1.73, 1.29, 39.74], [-2.31, 5.34, 38.74], [-2.29, 1.06, 38.73], [0.82, 1.84, 37.62], [-5.43, 4.57, 37.61], [-3.06, 7.1, 36.46], [-2.28, 3.21, 36.58], [-12.81, 6.71, 36.52], [0.42, 5.93, 36.52], [0.03, 10.02, 35.42], [0.04, 5.73, 35.42], [-3.07, 4.96, 34.3], [-1.54, 1.45, 34.29], [0.83, 3.98, 33.14], [0.06, 7.88, 33.26], [-2.69, 5.15, 33.21], [-1.92, 1.26, 33.2], [-2.31, 5.34, 32.11], [-2.29, 1.06, 32.1], [0.82, 1.84, 30.99], [-5.43, 4.57, 30.98], [-3.31, 6.98, 29.78], [-2.16, 3.13, 29.59], [-12.66, 6.88, 30.01], [0.2, 5.92, 29.99], [0.17, 10.39, 28.95], [-0.41, 5.71, 29.0], [-3.72, 4.64, 25.9], [-1.58, 1.29, 27.05], [-5.96, 2.42, 26.49], [-0.37, 7.52, 26.44], [-2.54, 4.63, 25.78], [-2.49, 0.95, 26.39], [-1.38, 4.64, 25.66], [1.27, 9.94, 25.73]], "largest_force_eV_per_A": 0.05}, "notes_on_the_results": {"warnings": ["The joined cell has rearranged, moving an atom of N in CsN₃ by 1.9 Å, and another search could end elsewhere.", "In the joined cell, through much of the slab of CsN₃, some distances between neighbours have changed by about 0.4 Å beyond any strain, so it may no longer have the structure that is named."]}, "run_times": ["structure search with the learned potential PET-MAD and D3 (228 atoms): 652 s on 16 vCPUs (AMD EPYC).", "r²SCAN+rVV10 potentials and edges of a bulk crystal in our DFT code, 2 runs (2 to 8 atoms): 6 to 7 s each on 16 vCPUs (AMD EPYC, Intel Xeon).", "HSE06 band edges of a bulk crystal in our DFT code, 2 runs (2 to 8 atoms): 6 to 7 s each on 16 vCPUs (AMD EPYC).", "r²SCAN+rVV10 relaxation of a slab in our DFT code, 3 runs (84 to 228 atoms): 107 to 1,560 s each on 16 vCPUs (Intel Xeon).", "r²SCAN+rVV10 single point of a slab in our DFT code, 3 runs (84 to 228 atoms): 75 to 516 s each on 16 vCPUs (Intel Xeon)."]}